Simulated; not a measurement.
{"material": "C2/c LiTa₃O₈(010) on I4/mmm Cs₂HgO₂(001)", "family": "junctions of semiconductors and insulators", "design": {"substrate": "Cs2HgO2", "film": "LiTa3O8", "fit": 1}, "method": "One abrupt interface between two stoichiometric slabs in vacuum, at 0 K, with the film strained to the substrate. Indices are on the axes of each space group's standard setting. Each crystal was relaxed beforehand in r²SCAN+rVV10 in VASP. The learned potential PET-MAD ranked its faces and endings, and with D3 chose the arrangement, and but for magnetic metals and some other magnets set the film's thinning and inner displacements and each slab's far face, which DFT holds as they are. r²SCAN+rVV10 in our DFT code (PAW, 480 eV, dipole correction) relaxed up to 6 Å on each side of the interface, and the same atoms of each slab alone, for up to three pairs of endings. The values are those of the pair with the highest work of separation less the cost of its two cuts, which is the potential's less what the bare slabs gain in DFT. Band edges are those of the unstrained bulk crystals in HSE06, plus any spin–orbit shift from r²SCAN in VASP, lined up by the atoms' potentials in each slab's middle, and followed to the interface along any field there.", "check_against_measurements": {"summary": "The valence offsets were compared with published measurements on 103 pairs, whatever face was measured, and the conduction offsets on 40, many of them derived from measured gaps. They were 0.91 and 0.93 eV off (root mean square). Half of the valence offsets were within 0.38 eV, but 19 missed by over 1 eV, and the worst by 3.9 eV. Sorted afterwards, those with a face that is said to be made neutral by a partly filled plane, or with a warning of a field, did no better than predicting no change, and those with a gap of over 6 eV were about 1.2 eV off. The work and the dipole are unchecked. About a fifth of the library was added after this comparison: most of its magnets, ordered alloys and semimetals, every crystal of over 24 atoms, and those with Pr, Nd or a noble gas.", "properties": {"valence offset": {"bar": "missed, with a mean error in a change of 0.92 eV, against a bar of 0.35 and 1.76 for predicting no change", "least_change_taken_as_resolved": "0.95 eV"}, "conduction offset": {"bar": "missed, with a mean error in a change of 0.70 eV, against a bar of 0.35 and 1.42 for predicting no change", "least_change_taken_as_resolved": "0.95 eV"}}}, "known_limit": "Our DFT code often warns that a k-mesh, which is shifted off Γ, lacks the crystal's symmetry. For 107 bulk crystals with that warning, the HSE06 gaps were within 0.1 eV of VASP's. Its effect on the slabs is untested.", "warnings": ["Nothing tests how far the two crystals would react in time, or whether this interface could be grown. Other faces, endings or oxygen contents can give very different values."], "substrate": {"formula": "Cs2HgO2", "space_group": "I4/mmm", "lattice_lengths_A": [4.358, 4.358, 14.579], "face": "(001)", "cells_in_the_ending": 1, "outer_planes_before_relaxing": "Cs, O at 0.4 Å, Hg at 2.4 Å", "on_the_relaxed_bare_face": "each element's outermost atom lies at a depth of 0.0 Å for Cs, 0.5 Å for O and 2.4 Å for Hg", "hse06_gap_eV": 3.41, "r2scan_rvv10_gap_without_spin_orbit_coupling_eV": 2.44, "spin_orbit_coupling_included": true, "bare_ionisation_energy_eV": 3.5, "bare_electron_affinity_eV": 0.09}, "film": {"formula": "LiTa3O8", "space_group": "C2/c", "lattice_lengths_A": [9.385, 11.5, 5.027], "face": "(010)", "cells_in_the_ending": 1, "outer_planes_before_relaxing": "O₄, LiTa at 0.4 Å, Ta₂O₂ at 1.4 Å, O₂ at 1.7 Å", "on_the_relaxed_bare_face": "each element's outermost atom lies at a depth of 0.0 Å for O, 0.6 Å for Li and 1.2 Å for Ta", "note": "The lattice lengths are the unstrained crystal's, and the bare levels the strained film's.", "hse06_gap_eV": 4.91, "r2scan_rvv10_gap_without_spin_orbit_coupling_eV": 3.9, "spin_orbit_coupling_included": true, "bare_ionisation_energy_eV": 9.12, "bare_electron_affinity_eV": 4.21}, "fit": "2 cells of LiTa₃O₈(010) on 5 of Cs₂HgO₂(001), with [001] along [2-10], in 94.9 Å² and 267 atoms; the film is strained by +3.9% and −3.1% in the plane and −0.4% along its normal", "values": {"valence_offset_eV": -3.77, "conduction_offset_eV": -2.28, "work_of_separation_J_per_m2": 0.25, "shortest_distance_across_A": 3.04, "interface_dipole_eV": 1.84, "alignment": "staggered (type II), with the lower conduction edge in LiTa₃O₈ and the higher valence edge in Cs₂HgO₂"}, "standard_errors": {}, "definitions": {"valence_offset_eV": "The film's valence edge less the substrate's.", "conduction_offset_eV": "The film's conduction edge less the substrate's.", "work_of_separation_J_per_m2": "The energy to part the interface into two relaxed slabs, with the film still strained.", "shortest_distance_across_A": "The shortest distance between an atom of the substrate and one of the film.", "interface_dipole_eV": "How far joining raises the film's levels against the substrate's, from where a common vacuum level puts them."}, "search": ["the learned potential PET-MAD, with D3's dispersion, relaxed 32 placings, and has a work of separation of 0.51 J/m² for this one", "Cs₂HgO₂ ends, before relaxing and in one cell of its face, in Cs, O at 0.4 Å, Hg at 2.4 Å", "LiTa₃O₈ ends, before relaxing and in one cell of its face, in O₄, LiTa at 0.4 Å, Ta₂O₂ at 1.4 Å, O₂ at 1.7 Å"], "other_endings": [], "bonding": "shortest distance across 3.04 Å (O–Cs, the film's atom first); contacts within 1.17 times their covalent radii and 0.7 Å of both atoms' shortest: O–Cs 6.3 per nm² at 3.04–3.47 Å", "structure": {"cell_A": [[4.358, 8.715, 0.0], [-8.715, 4.358, 0.0], [0.0, 0.0, 57.6]], "symbols": "Cs O Hg O Cs Cs O Hg O Cs Cs O Hg O Cs Cs O Hg O Cs Cs O Hg O Cs Cs O Hg O Cs Cs O Hg O Cs Cs O Hg O Cs Cs O Hg O Cs Cs O Hg O Cs Cs O Hg O Cs Cs O Hg O Cs Cs O Hg O Cs Cs O Hg O Cs Cs O Hg O Cs O O O O Ta Li Ta Ta O O O O O O O O Ta Ta Li Ta O O O O O O O O Ta Li Ta Ta O O O O O O O O Ta Ta Li Ta O O O O O O O O Ta Li Ta Ta O O O O O O O O Ta Ta Li Ta O O O O O O O O Ta Li Ta Ta O O O O O O O O Ta Ta Li Ta O O O O O O O O Ta Li Ta Ta O O O O O O O O Ta Ta Li Ta O O O O O O O O Ta Li Ta Ta O O O O O O O O Ta Ta Li Ta O O O O O O O O Ta Li Ta Ta O O O O O O O O Ta Ta Li Ta O O O O O O O O Ta Li Ta Ta O O O O O O O O Ta Ta Li Ta O O O O", "substrate_atoms": 75, "positions_from_the_learned_potential_A": [[-2.17, 6.54, 6.68], [0.01, 8.72, 7.24], [-4.35, 4.36, 9.2], [-4.36, 4.36, 11.17], [-2.18, 6.54, 11.58], [-4.36, 4.36, 14.08], [-2.18, 6.54, 14.49], [-2.18, 6.54, 16.48], [-2.18, 6.54, 18.46], [-0.0, 8.72, 18.87], [-2.18, 6.54, 21.37], [0.01, 8.72, 21.73], [-4.35, 4.35, 23.7], [-4.34, 4.35, 25.63], [-2.13, 6.56, 26.37], [-2.17, 10.9, 6.68], [-4.35, 4.37, 7.24], [-4.35, 8.72, 9.2], [-4.36, 8.72, 11.17], [-2.18, 10.89, 11.58], [-4.36, 8.72, 14.08], [-2.18, 10.89, 14.49], [-2.18, 10.89, 16.48], [-2.18, 10.89, 18.46], [-4.36, 4.36, 18.87], [-2.18, 10.89, 21.37], [-4.36, 4.36, 21.72], [-4.34, 8.69, 23.69], [-4.32, 8.65, 25.62], [-2.27, 10.89, 26.44], [-6.53, 6.54, 6.68], [-4.35, 8.72, 7.24], [-8.71, 4.36, 9.2], [-8.72, 4.36, 11.17], [-6.54, 6.54, 11.58], [-8.72, 4.36, 14.08], [-6.54, 6.54, 14.49], [-6.54, 6.54, 16.48], [-6.54, 6.54, 18.46], [-4.36, 8.72, 18.87], [-6.54, 6.54, 21.37], [-4.35, 8.72, 21.71], [4.34, 8.69, 23.69], [-4.39, 13.01, 25.62], [-6.56, 6.47, 26.26], [2.18, 6.54, 6.68], [-8.71, 4.37, 7.24], [0.0, 4.36, 9.2], [0.0, 4.36, 11.17], [2.18, 6.54, 11.58], [0.0, 4.36, 14.08], [2.18, 6.54, 14.49], [2.18, 6.54, 16.48], [2.18, 6.54, 18.46], [4.36, 8.72, 18.87], [2.18, 6.54, 21.37], [0.0, 0.01, 21.71], [-0.01, 4.36, 23.71], [-0.0, 4.34, 25.64], [2.24, 6.43, 26.43], [-2.17, 2.18, 6.68], [0.01, 4.37, 7.24], [0.0, 8.72, 9.2], [0.0, 8.72, 11.17], [-2.18, 2.18, 11.58], [0.0, 8.72, 14.08], [-2.18, 2.18, 14.49], [-2.18, 2.18, 16.48], [-2.18, 2.18, 18.46], [-0.0, 4.36, 18.87], [-2.18, 2.18, 21.37], [0.0, 4.37, 21.73], [-0.02, 8.74, 23.72], [-0.06, 8.77, 25.65], [-2.19, 2.16, 26.41], [-1.3, 5.9, 50.92], [-4.23, 5.89, 50.91], [0.07, 3.13, 50.74], [-5.6, 8.67, 50.74], [0.5, 1.54, 49.87], [-3.85, 3.74, 50.41], [-0.78, 4.72, 49.74], [-4.75, 7.08, 49.74], [-1.19, 1.14, 49.17], [-6.52, 6.31, 49.17], [-2.28, 3.67, 49.21], [-5.44, 3.77, 49.21], [-4.35, 5.95, 48.05], [-1.19, 5.86, 48.06], [-5.61, 8.59, 47.99], [0.08, 3.21, 47.99], [-5.82, 4.88, 47.58], [-1.9, 2.57, 47.59], [-2.76, 5.9, 46.89], [1.59, 3.72, 46.79], [-6.72, 6.2, 46.5], [-1.0, 1.25, 46.5], [-5.17, 3.58, 46.41], [-2.55, 3.86, 46.41], [-5.79, 8.23, 45.22], [0.26, 3.57, 45.22], [-4.16, 5.66, 45.02], [-1.37, 6.14, 45.02], [-3.86, 3.72, 44.87], [0.5, 1.55, 44.73], [-5.02, 7.05, 44.0], [-0.51, 4.75, 44.0], [-5.37, 3.54, 43.66], [-2.34, 3.9, 43.66], [-6.53, 6.0, 43.53], [-1.19, 1.44, 43.53], [-0.1, 3.62, 42.38], [-5.44, 8.18, 42.38], [-1.25, 6.07, 42.25], [-4.29, 5.73, 42.25], [-1.61, 2.57, 41.91], [-6.11, 4.87, 41.91], [1.59, 3.72, 41.19], [-2.77, 5.9, 41.04], [-2.46, 3.96, 40.89], [-5.25, 3.48, 40.88], [-0.83, 1.39, 40.69], [-6.88, 6.05, 40.68], [-1.43, 6.05, 39.5], [-4.1, 5.75, 39.49], [0.19, 3.48, 39.3], [-5.73, 8.32, 39.3], [0.5, 1.54, 39.14], [-3.86, 3.72, 39.0], [-0.66, 4.87, 38.27], [-4.87, 6.93, 38.27], [-1.02, 1.37, 37.93], [-6.7, 6.08, 37.93], [-2.17, 3.82, 37.8], [-5.55, 3.62, 37.8], [-4.46, 5.8, 36.65], [-1.08, 6.0, 36.66], [-5.61, 8.25, 36.52], [0.07, 3.55, 36.52], [-5.96, 4.75, 36.18], [-1.75, 2.69, 36.18], [-2.77, 5.9, 35.46], [1.59, 3.72, 35.31], [-6.82, 6.14, 35.16], [-0.9, 1.3, 35.16], [-5.19, 3.57, 34.96], [-2.52, 3.87, 34.96], [-5.83, 8.21, 33.73], [0.26, 3.58, 33.77], [-4.3, 5.6, 33.67], [-1.27, 6.2, 33.73], [-3.87, 3.73, 33.45], [0.53, 1.54, 33.37], [-5.2, 6.91, 32.57], [-0.35, 4.92, 32.66], [-5.38, 3.16, 32.18], [-2.32, 4.29, 32.19], [-6.67, 5.83, 32.08], [-1.04, 1.61, 32.15], [0.04, 3.83, 31.0], [-5.54, 8.0, 30.92], [-1.02, 6.35, 31.06], [-4.48, 5.46, 31.01], [-1.46, 2.78, 30.52], [-6.2, 4.65, 30.44], [1.59, 4.15, 29.95], [-2.74, 5.89, 30.45], [-2.29, 4.35, 29.48], [-5.35, 3.05, 29.46], [-0.97, 1.64, 29.26], [-6.74, 5.7, 29.14], [0.87, 10.26, 50.92], [-2.05, 10.25, 50.91], [2.25, 7.49, 50.74], [-7.78, 4.31, 50.74], [2.68, 5.9, 49.87], [-1.68, 8.1, 50.41], [1.4, 9.08, 49.74], [-2.57, 11.43, 49.74], [0.99, 5.49, 49.17], [-4.34, 10.67, 49.17], [-0.1, 8.03, 49.21], [-3.26, 8.13, 49.21], [-2.17, 10.31, 48.05], [0.99, 10.21, 48.06], [-7.79, 4.23, 47.99], [2.25, 7.57, 47.99], [-3.64, 9.23, 47.58], [0.28, 6.93, 47.59], [-0.59, 10.26, 46.89], [3.77, 8.08, 46.79], [-4.54, 10.55, 46.5], [1.18, 5.6, 46.5], [-2.99, 7.94, 46.41], [-0.37, 8.22, 46.41], [-3.61, 12.58, 45.22], [2.43, 7.93, 45.22], [-1.99, 10.02, 45.02], [-3.55, 1.79, 45.02], [-1.68, 8.08, 44.87], [2.68, 5.9, 44.73], [-2.84, 11.41, 44.0], [1.66, 9.11, 44.0], [-3.19, 7.9, 43.66], [-0.16, 8.26, 43.66], [-4.35, 10.36, 43.53], [0.99, 5.8, 43.53], [2.08, 7.98, 42.38], [-7.62, 3.82, 42.38], [-3.43, 1.72, 42.25], [-2.11, 10.08, 42.25], [0.57, 6.93, 41.91], [-3.93, 9.23, 41.91], [3.77, 8.08, 41.19], [-0.59, 10.26, 41.04], [-0.29, 8.32, 40.89], [-3.07, 7.84, 40.88], [1.34, 5.75, 40.69], [-4.7, 10.41, 40.68], [0.75, 10.4, 39.5], [-1.92, 10.11, 39.49], [2.37, 7.84, 39.3], [-7.91, 3.96, 39.3], [2.68, 5.9, 39.14], [-1.68, 8.08, 39.0], [1.52, 9.23, 38.27], [-2.69, 11.29, 38.27], [1.16, 5.72, 37.93], [-4.52, 10.44, 37.93], [0.01, 8.18, 37.8], [-3.37, 7.98, 37.8], [-2.28, 10.16, 36.65], [-3.26, 1.65, 36.66], [-7.79, 3.89, 36.52], [2.25, 7.9, 36.52], [-3.78, 9.11, 36.18], [0.43, 7.05, 36.18], [-0.59, 10.26, 35.46], [3.77, 8.08, 35.31], [-4.64, 10.5, 35.16], [1.28, 5.66, 35.16], [-3.01, 7.93, 34.96], [-0.34, 8.23, 34.96], [-3.64, 12.56, 33.74], [2.44, 7.94, 33.77], [-2.12, 9.95, 33.67], [-3.44, 1.85, 33.72], [-1.69, 8.08, 33.45], [2.71, 5.89, 33.37], [-3.03, 11.26, 32.58], [1.83, 9.27, 32.65], [-3.19, 7.5, 32.17], [-0.14, 8.64, 32.19], [-4.49, 10.19, 32.07], [1.15, 5.97, 32.16], [2.22, 8.19, 30.99], [-3.37, 12.35, 30.94], [-3.21, 2.0, 31.06], [-2.3, 9.81, 31.01], [0.73, 7.12, 30.51], [-4.02, 9.03, 30.41], [3.79, 8.56, 29.94], [-0.56, 10.23, 30.43], [-0.12, 8.68, 29.49], [-3.14, 7.42, 29.46], [1.25, 5.96, 29.29], [-4.51, 10.06, 29.08]], "relaxed_positions_A": [[-2.17, 6.54, 6.68], [0.01, 8.72, 7.24], [-4.35, 4.36, 9.2], [-4.36, 4.36, 11.17], [-2.18, 6.54, 11.58], [-4.36, 4.36, 14.08], [-2.18, 6.54, 14.49], [-2.18, 6.54, 16.48], [-2.18, 6.54, 18.46], [0.0, 8.72, 18.87], [-2.18, 6.54, 21.37], [0.0, 8.72, 21.79], [-4.35, 4.34, 23.75], [-4.35, 4.33, 25.7], [-2.14, 6.55, 26.31], [-2.17, 10.9, 6.68], [-4.35, 4.37, 7.24], [-4.35, 8.72, 9.2], [-4.36, 8.72, 11.17], [-2.18, 10.89, 11.58], [-4.36, 8.72, 14.08], [-2.18, 10.89, 14.49], [-2.18, 10.89, 16.48], [-2.18, 10.89, 18.46], [-4.36, 4.36, 18.87], [-2.18, 10.89, 21.37], [-4.36, 4.36, 21.78], [-4.33, 8.69, 23.72], [-4.31, 8.67, 25.67], [-2.24, 10.88, 26.39], [-6.53, 6.54, 6.68], [-4.35, 8.72, 7.24], [-8.71, 4.36, 9.2], [-8.72, 4.36, 11.17], [-6.54, 6.54, 11.58], [-8.72, 4.36, 14.08], [-6.54, 6.54, 14.49], [-6.54, 6.54, 16.48], [-6.54, 6.54, 18.46], [-4.36, 8.72, 18.87], [-6.54, 6.54, 21.37], [-4.36, 8.72, 21.75], [4.35, 8.68, 23.74], [-4.37, 13.01, 25.69], [-6.55, 6.48, 26.2], [2.18, 6.54, 6.68], [-8.71, 4.37, 7.24], [0.0, 4.36, 9.2], [0.0, 4.36, 11.17], [2.18, 6.54, 11.58], [0.0, 4.36, 14.08], [2.18, 6.54, 14.49], [2.18, 6.54, 16.48], [2.18, 6.54, 18.46], [4.36, 8.72, 18.87], [2.18, 6.54, 21.37], [-0.0, 0.0, 21.77], [-0.01, 4.35, 23.74], [-0.01, 4.35, 25.69], [2.24, 6.44, 26.32], [-2.17, 2.18, 6.68], [0.01, 4.37, 7.24], [0.0, 8.72, 9.2], [0.0, 8.72, 11.17], [-2.18, 2.18, 11.58], [0.0, 8.72, 14.08], [-2.18, 2.18, 14.49], [-2.18, 2.18, 16.48], [-2.18, 2.18, 18.46], [0.0, 4.36, 18.87], [-2.18, 2.18, 21.37], [-0.0, 4.36, 21.77], [-0.01, 8.73, 23.76], [-0.03, 8.73, 25.71], [-2.18, 2.17, 26.31], [-1.3, 5.91, 50.91], [-4.22, 5.9, 50.9], [0.07, 3.14, 50.74], [-5.6, 8.68, 50.74], [0.5, 1.55, 49.86], [-3.85, 3.75, 50.4], [-0.78, 4.73, 49.74], [-4.75, 7.08, 49.73], [-1.19, 1.14, 49.17], [-6.52, 6.32, 49.16], [-2.28, 3.68, 49.2], [-5.44, 3.78, 49.2], [-4.34, 5.96, 48.05], [-1.19, 5.86, 48.05], [-5.61, 8.6, 47.98], [0.08, 3.22, 47.98], [-5.81, 4.88, 47.58], [-1.9, 2.58, 47.58], [-2.76, 5.91, 46.89], [1.59, 3.73, 46.78], [-6.72, 6.2, 46.49], [-1.0, 1.25, 46.5], [-5.17, 3.59, 46.4], [-2.54, 3.87, 46.41], [-5.79, 8.23, 45.22], [0.26, 3.58, 45.22], [-4.16, 5.67, 45.02], [-1.37, 6.15, 45.02], [-3.86, 3.73, 44.86], [0.5, 1.55, 44.72], [-5.02, 7.06, 43.99], [-0.51, 4.76, 43.99], [-5.37, 3.55, 43.65], [-2.34, 3.91, 43.65], [-6.53, 6.01, 43.52], [-1.19, 1.45, 43.52], [-0.1, 3.63, 42.38], [-5.44, 8.19, 42.38], [-1.25, 6.08, 42.24], [-4.28, 5.73, 42.24], [-1.6, 2.58, 41.9], [-6.11, 4.88, 41.9], [1.59, 3.73, 41.18], [-2.77, 5.91, 41.04], [-2.46, 3.97, 40.88], [-5.25, 3.49, 40.88], [-0.83, 1.4, 40.68], [-6.88, 6.06, 40.68], [-1.43, 6.06, 39.49], [-4.1, 5.76, 39.49], [0.19, 3.49, 39.29], [-5.73, 8.33, 39.29], [0.5, 1.55, 39.13], [-3.86, 3.73, 38.99], [-0.66, 4.88, 38.27], [-4.87, 6.94, 38.27], [-1.01, 1.37, 37.92], [-6.7, 6.09, 37.92], [-2.17, 3.83, 37.79], [-5.54, 3.63, 37.79], [-4.45, 5.81, 36.65], [-1.08, 6.01, 36.65], [-5.61, 8.26, 36.52], [0.07, 3.55, 36.52], [-5.96, 4.76, 36.17], [-1.75, 2.7, 36.17], [-2.77, 5.91, 35.45], [1.59, 3.73, 35.31], [-6.82, 6.15, 35.15], [-0.9, 1.31, 35.15], [-5.19, 3.58, 34.95], [-2.52, 3.88, 34.95], [-5.82, 8.21, 33.74], [0.26, 3.59, 33.77], [-4.29, 5.61, 33.66], [-1.26, 6.21, 33.7], [-3.87, 3.74, 33.43], [0.52, 1.55, 33.35], [-5.2, 6.92, 32.56], [-0.35, 4.92, 32.62], [-5.37, 3.16, 32.17], [-2.33, 4.3, 32.16], [-6.65, 5.84, 32.08], [-1.04, 1.62, 32.13], [0.04, 3.82, 30.98], [-5.55, 8.01, 30.92], [-1.02, 6.34, 31.03], [-4.48, 5.48, 30.99], [-1.46, 2.78, 30.47], [-6.21, 4.66, 30.41], [1.59, 4.09, 29.86], [-2.74, 5.9, 30.41], [-2.3, 4.35, 29.46], [-5.35, 3.06, 29.45], [-0.96, 1.62, 29.24], [-6.74, 5.73, 29.14], [0.88, 10.27, 50.91], [-2.05, 10.25, 50.9], [2.25, 7.5, 50.74], [-7.78, 4.32, 50.74], [2.68, 5.91, 49.86], [-1.67, 8.11, 50.4], [1.4, 9.09, 49.74], [-2.57, 11.44, 49.73], [0.99, 5.5, 49.17], [-4.34, 10.68, 49.16], [-0.1, 8.04, 49.2], [-3.26, 8.14, 49.2], [-2.17, 10.31, 48.05], [0.99, 10.22, 48.05], [-7.79, 4.24, 47.98], [2.26, 7.58, 47.98], [-3.64, 9.24, 47.58], [0.28, 6.93, 47.58], [-0.58, 10.27, 46.89], [3.77, 8.09, 46.78], [-4.54, 10.56, 46.49], [1.18, 5.61, 46.5], [-2.99, 7.95, 46.4], [-0.37, 8.23, 46.41], [-3.61, 12.59, 45.22], [2.44, 7.94, 45.22], [-1.98, 10.02, 45.02], [-3.55, 1.79, 45.02], [-1.68, 8.09, 44.86], [2.68, 5.91, 44.72], [-2.84, 11.41, 43.99], [1.67, 9.12, 43.99], [-3.19, 7.91, 43.65], [-0.16, 8.26, 43.65], [-4.35, 10.37, 43.52], [0.99, 5.81, 43.52], [2.08, 7.99, 42.38], [-7.62, 3.83, 42.38], [-3.43, 1.72, 42.24], [-2.11, 10.09, 42.24], [0.57, 6.94, 41.9], [-3.93, 9.24, 41.9], [3.77, 8.09, 41.18], [-0.59, 10.27, 41.04], [-0.28, 8.33, 40.88], [-3.07, 7.84, 40.88], [1.35, 5.76, 40.68], [-4.7, 10.41, 40.68], [0.75, 10.41, 39.49], [-1.92, 10.12, 39.49], [2.37, 7.84, 39.29], [-7.91, 3.97, 39.29], [2.68, 5.91, 39.13], [-1.68, 8.09, 38.99], [1.52, 9.23, 38.27], [-2.69, 11.3, 38.27], [1.16, 5.73, 37.92], [-4.52, 10.44, 37.92], [0.01, 8.19, 37.79], [-3.37, 7.99, 37.79], [-2.28, 10.16, 36.65], [-3.26, 1.65, 36.65], [-7.79, 3.9, 36.52], [2.25, 7.91, 36.52], [-3.78, 9.12, 36.17], [0.43, 7.06, 36.17], [-0.59, 10.27, 35.45], [3.77, 8.09, 35.31], [-4.64, 10.51, 35.15], [1.28, 5.67, 35.15], [-3.01, 7.94, 34.95], [-0.34, 8.23, 34.95], [-3.64, 12.57, 33.74], [2.45, 7.95, 33.77], [-2.11, 9.97, 33.67], [-3.44, 1.85, 33.7], [-1.69, 8.09, 33.43], [2.7, 5.9, 33.35], [-3.02, 11.27, 32.56], [1.84, 9.27, 32.62], [-3.18, 7.51, 32.16], [-0.15, 8.66, 32.16], [-4.48, 10.2, 32.08], [1.14, 5.98, 32.14], [2.22, 8.18, 30.97], [-3.37, 12.37, 30.93], [-3.21, 1.99, 31.03], [-2.3, 9.83, 31.0], [0.73, 7.13, 30.47], [-4.03, 9.04, 30.39], [3.79, 8.49, 29.83], [-0.56, 10.23, 30.41], [-0.13, 8.68, 29.46], [-3.15, 7.44, 29.45], [1.25, 5.95, 29.26], [-4.53, 10.1, 29.1]], "largest_force_eV_per_A": 0.037}, "run_times": ["structure search with the learned potential PET-MAD and D3 (267 atoms): 788 s on 16 vCPUs (AMD EPYC).", "r²SCAN+rVV10 potentials and edges of a bulk crystal in our DFT code, 2 runs (5 to 24 atoms): 7 to 10 s each on 16 vCPUs (AMD EPYC).", "HSE06 band edges of a bulk crystal in our DFT code (5 atoms): 11 s on 16 vCPUs (AMD EPYC).", "HSE06 band edges of a bulk crystal in our DFT code (24 atoms): 12 s on 60 vCPUs (AMD EPYC).", "r²SCAN+rVV10 relaxation of a slab in our DFT code, 3 runs (75 to 267 atoms): 59 to 908 s each on 16 vCPUs (AMD EPYC).", "r²SCAN+rVV10 single point of a slab in our DFT code, 3 runs (75 to 267 atoms): 29 to 307 s each on 16 vCPUs (AMD EPYC)."]}